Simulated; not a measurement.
{"series": "A film of a monoclinic (P2₁/c) fluorite-type crystal (001), 8 cation planes thick, at the polar bulk's lattice, between Ru(0001) electrodes", "what_changes": "the film", "about": "These values are gathered from the members' own records, and the series may have further members that aren't given here. A pair of members is compared in the methods that have both. The methods disagree on it if two put it in opposite orders, each by more than any stated margin, and it's otherwise too close to tell if one is within that margin. Signs are counted likewise. A percentage is null where the mean size is within the margin. Agreement between methods doesn't show that they're right.", "quantities": [{"quantity": "the mean of the two faces' electron barriers, with HSE06's band edges, in eV", "methods_and_checks": ["Each is a shorted, periodic stack at 0 K, relaxed in r²SCAN+rVV10 in VASP from one domain, with interfaces that the learned potential PET-MAD proposed. The other methods are single points on that structure. The electrodes are strained onto the film, by amounts and in cells that can differ between members. An alloy is one ordered arrangement. A stack with an electrode of pure Fe, Co or Ni has collinear spin, and any other has no spin, even if it's magnetic. A barrier is the distance from the Fermi level to the film's band edge, extrapolated to its outermost cations along the straight line of the electrostatic potential at its middle's atoms, whose slope is the field. In a polar (001) fluorite that line is fitted with a tail from each face, which falls to 31% a plane, so its field is the one that the middle would have without the faces' distortions. The values with HSE06's edges are r²SCAN+rVV10's, moved by HSE06's shift of the edge in the film's bulk, so for one bulk their changes are r²SCAN+rVV10's own. These ideal interfaces miss our marks against measured ones, which are rough, oxidised and full of defects. Our 52 barriers with HSE06's edges are a mean of 0.6 eV (28%) off, counting three that we couldn't calculate as wholly wrong, and their changes between electrodes 0.47 eV (94%), with 71% of signs right. In GaN the Fermi level always came out too near the valence band, by up to 1.2 eV. In our own tests, HSE06 in the whole stack differed from its edges alone by a mean of 0.15 eV, and by up to 0.7 (25%). An electrode twice as thick moved two stacks' barriers by up to 0.07 eV (3%), and Quantum ESPRESSO matched VASP's PBEsol barriers to a mean of 0.01 eV (under 1%). Faces of nearly the same energy can have very different barriers, and the search can miss a lower one. Between HfO₂, Hf₀.₅Zr₀.₅O₂ and ZrO₂ on one electrode, beyond the usual shift between those films, 30% of the barriers differed by over 0.25 eV (14% of their mean), and the worst by 2.5 eV, which can reverse the change on switching. So such a difference may come from the face that was found, and not from the film or electrode."], "members": [{"member": "HfO₂", "note": "Its cell has 79 Å², with an electrode strained by up to 6%.", "HSE06's edges on r²SCAN+rVV10's line-up": 1.86}, {"member": "Hf₀.₅Zr₀.₅O₂", "note": "Its cell has 79 Å², with an electrode strained by up to 6%.", "HSE06's edges on r²SCAN+rVV10's line-up": 1.65}, {"member": "ZrO₂", "note": "Its cell has 80 Å², with an electrode strained by up to 5%.", "HSE06's edges on r²SCAN+rVV10's line-up": 1.52}]}, {"quantity": "the mean of the two faces' electron barriers, in eV", "methods_and_checks": ["Each is a shorted, periodic stack at 0 K, relaxed in r²SCAN+rVV10 in VASP from one domain, with interfaces that the learned potential PET-MAD proposed. The other methods are single points on that structure. The electrodes are strained onto the film, by amounts and in cells that can differ between members. An alloy is one ordered arrangement. A stack with an electrode of pure Fe, Co or Ni has collinear spin, and any other has no spin, even if it's magnetic. A barrier is the distance from the Fermi level to the film's band edge, extrapolated to its outermost cations along the straight line of the electrostatic potential at its middle's atoms, whose slope is the field. In a polar (001) fluorite that line is fitted with a tail from each face, which falls to 31% a plane, so its field is the one that the middle would have without the faces' distortions. These ideal interfaces miss our marks against measured ones, which are rough, oxidised and full of defects. Our 52 barriers with HSE06's edges are a mean of 0.6 eV (28%) off, counting three that we couldn't calculate as wholly wrong, and their changes between electrodes 0.47 eV (94%), with 71% of signs right. In GaN the Fermi level always came out too near the valence band, by up to 1.2 eV. In our own tests, HSE06 in the whole stack differed from its edges alone by a mean of 0.15 eV, and by up to 0.7 (25%). An electrode twice as thick moved two stacks' barriers by up to 0.07 eV (3%), and Quantum ESPRESSO matched VASP's PBEsol barriers to a mean of 0.01 eV (under 1%). Faces of nearly the same energy can have very different barriers, and the search can miss a lower one. Between HfO₂, Hf₀.₅Zr₀.₅O₂ and ZrO₂ on one electrode, beyond the usual shift between those films, 30% of the barriers differed by over 0.25 eV (14% of their mean), and the worst by 2.5 eV, which can reverse the change on switching. So such a difference may come from the face that was found, and not from the film or electrode."], "members": [{"member": "HfO₂", "note": "Its cell has 79 Å², with an electrode strained by up to 6%.", "r²SCAN+rVV10": 1.46, "PBEsol": 1.19, "LDA": 1.11, "RPBE": 1.32, "TASK": 1.89}, {"member": "Hf₀.₅Zr₀.₅O₂", "note": "Its cell has 79 Å², with an electrode strained by up to 6%.", "r²SCAN+rVV10": 1.26, "PBEsol": 1.03, "LDA": 0.98, "RPBE": 1.13, "TASK": 1.62}, {"member": "ZrO₂", "note": "Its cell has 80 Å², with an electrode strained by up to 5%.", "r²SCAN+rVV10": 1.13, "PBEsol": 0.92, "LDA": 0.88, "RPBE": 1.0, "TASK": 1.46}], "agreement": {"margin": 0.05, "all methods": {"on_each_member's_sign": {"agree": 3, "disagree": 0}, "on_each_pair's_order": {"agree": 3, "disagree": 0}}, "PBEsol against r²SCAN+rVV10": {"on_each_member's_sign": {"agree": 3, "disagree": 0}, "on_each_pair's_order": {"agree": 3, "disagree": 0}, "mean_difference": -0.237, "mean_absolute_difference_as_percent_of_the_mean_size": 18.4, "mean_absolute_difference_in_changes_between_members_as_percent_of_their_mean_size": 18.2}, "LDA against r²SCAN+rVV10": {"on_each_member's_sign": {"agree": 3, "disagree": 0}, "on_each_pair's_order": {"agree": 3, "disagree": 0}, "mean_difference": -0.293, "mean_absolute_difference_as_percent_of_the_mean_size": 22.9, "mean_absolute_difference_in_changes_between_members_as_percent_of_their_mean_size": 30.3}, "RPBE against r²SCAN+rVV10": {"on_each_member's_sign": {"agree": 3, "disagree": 0}, "on_each_pair's_order": {"agree": 3, "disagree": 0}, "mean_difference": -0.133, "mean_absolute_difference_as_percent_of_the_mean_size": 10.4, "mean_absolute_difference_in_changes_between_members_as_percent_of_their_mean_size": 3.0}, "TASK against r²SCAN+rVV10": {"on_each_member's_sign": {"agree": 3, "disagree": 0}, "on_each_pair's_order": {"agree": 3, "disagree": 0}, "mean_difference": 0.373, "mean_absolute_difference_as_percent_of_the_mean_size": 29.1, "mean_absolute_difference_in_changes_between_members_as_percent_of_their_mean_size": 30.3}}}, {"quantity": "the energy over the polar capacitor's, in meV per formula unit", "methods_and_checks": ["Each is a shorted, periodic stack at 0 K, relaxed in r²SCAN+rVV10 in VASP from one domain, with interfaces that the learned potential PET-MAD proposed. The other methods are single points on that structure. The electrodes are strained onto the film, by amounts and in cells that can differ between members. An alloy is one ordered arrangement. A stack with an electrode of pure Fe, Co or Ni has collinear spin, and any other has no spin, even if it's magnetic. These energies have no measured values to be checked against. Faces of nearly the same energy can have very different barriers, and the search can miss a lower one. Between HfO₂, Hf₀.₅Zr₀.₅O₂ and ZrO₂ on one electrode, beyond the usual shift between those films, 30% of the barriers differed by over 0.25 eV (14% of their mean), and the worst by 2.5 eV, which can reverse the change on switching. So such a difference may come from the face that was found, and not from the film or electrode."], "members": [{"member": "HfO₂", "note": "Its cell has 79 Å², with an electrode strained by up to 6%.", "r²SCAN+rVV10": -22.45, "PBEsol": -39.27, "LDA": -28.89, "RPBE": -82.73}, {"member": "Hf₀.₅Zr₀.₅O₂", "note": "Its cell has 79 Å², with an electrode strained by up to 6%.", "r²SCAN+rVV10": -14.73, "PBEsol": -35.86, "LDA": -25.59, "RPBE": -77.37}, {"member": "ZrO₂", "note": "Its cell has 80 Å², with an electrode strained by up to 5%.", "r²SCAN+rVV10": -20.65, "PBEsol": -41.62, "LDA": -29.67, "RPBE": -85.81}], "agreement": {"margin": 3.0, "all methods": {"on_each_member's_sign": {"agree": 3, "disagree": 0}, "on_each_pair's_order": {"agree": 2, "disagree": 0, "too_close_to_tell": 1}}, "PBEsol against r²SCAN+rVV10": {"on_each_member's_sign": {"agree": 3, "disagree": 0}, "on_each_pair's_order": {"agree": 2, "disagree": 0, "too_close_to_tell": 1}, "mean_difference": -19.6, "mean_absolute_difference_as_percent_of_the_mean_size": 101.9, "mean_absolute_difference_in_changes_between_members_as_percent_of_their_mean_size": 55.8}, "LDA against r²SCAN+rVV10": {"on_each_member's_sign": {"agree": 3, "disagree": 0}, "on_each_pair's_order": {"agree": 2, "disagree": 0, "too_close_to_tell": 1}, "mean_difference": -8.77, "mean_absolute_difference_as_percent_of_the_mean_size": 45.5, "mean_absolute_difference_in_changes_between_members_as_percent_of_their_mean_size": 57.3}, "RPBE against r²SCAN+rVV10": {"on_each_member's_sign": {"agree": 3, "disagree": 0}, "on_each_pair's_order": {"agree": 2, "disagree": 0, "too_close_to_tell": 1}, "mean_difference": -62.7, "mean_absolute_difference_as_percent_of_the_mean_size": 325.2, "mean_absolute_difference_in_changes_between_members_as_percent_of_their_mean_size": 63.2}}}]}